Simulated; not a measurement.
{"reaction": "Co(CH2CHCH2)(CO)2 + HCl → CoH(CH2CHCH2)Cl(CO)2", "what": "Oxidative addition in the gas: the metal inserts into the Cl–H bond of HCl.", "abbreviations": {"CH2CHCH2": "allyl"}, "about": "One reaction of two uncharged molecules in the gas. The first is a precursor for atomic layer or chemical vapour deposition, a fragment of one or the product of its earlier exchanges, and the other a co-reactant, etchant, by-product or radical that it may meet. Such reactions run where doses overlap, and are only analogues of those on a surface. The reaction was listed by rule, so the same pair may react faster in another way, and its molecules may never have been made. Each is taken as a monomer, though some, such as BH3 and many of Al's, dimerise. Formulas show which atoms are joined, and no multiple bonds.", "method": {"program": "PySCF 2.15.1, in Gaussian basis sets with density fitting. Elements beyond Kr have scalar-relativistic core potentials, and lighter ones no relativity.", "search": "The learned potential OrbMol-v2 searched each molecule's shapes, conformers and spins. It sought the path from random guesses with the bonds half made, and by drawing the free molecules together, and followed each saddle down on both sides. Isomers of one complex are taken to interconvert freely.", "structures": "The lowest few forms of each molecule and the lowest path's saddles were relaxed in ωB97X-D3(BJ), in def2-TZVP with def2-SVP on C and H. So were that path's intermediates, and the reactants' complex and the deepest one where the potential binds them by over 34 kJ/mol, in one whole spin. That functional also gave the harmonic vibrations (by finite differences), the dipoles, the Mayer bond orders and the Hirshfeld charges, whose free atoms are spherical, spin-restricted Hartree–Fock ones.", "energies": "Single points on those structures in def2-TZVPD, with no counterpoise correction. ωB97M-V is the main method, and each molecule has the spin that is lowest in it. Open shells are unrestricted, and so is a singlet saddle, pair's complex or molecule with a partly filled d shell, where ωB97X-D3(BJ) finds that lower. Those states were tested for stability only in that functional, from which the others start. The d⁰ molecules of Cr, Ru and Os were tested too, unless a doubt says otherwise, but are taken as open shells only where all four functionals prefer that by 8 kJ/mol or more, since exact exchange favours it. Other singlet molecules are restricted and untested. r²SCAN has no exact exchange, and usually puts barriers too low. Spin–orbit coupling is left out, but for the levels of free O, OH and halogen atoms, which are from separate first-order PBE0 runs in our DFT code.", "CCSD(T)": "On restricted Hartree–Fock orbitals with a frozen core, in def2-TZVPP, plus MP2's change on going to def2-QZVPP. It isn't extrapolated to a complete basis. Transition metals' outer s and p shells, and the d shells of Ga to Br and In to I, are correlated in these valence bases with no counterpoise correction, which overbinds their saddles and complexes (by up to 26 kJ/mol, or 39%, in a few tests in MP2).", "thermal_terms": "Ideal gases at 1 bar, of rigid rotors with unscaled harmonic vibrations, each in one conformer. The entropy of modes under about 100 cm⁻¹ is damped by Grimme's formula. All the methods share these terms.", "rates": "Transition-state theory from the free reactants over each saddle, with Eckart's tunnelling. That is in series with their meeting, as hard spheres 5 Å across, and with the products' parting, by detailed balance with such a meeting (or for a single product, with its falling apart at kT/h). They're forward rates, in the limit of high pressure, with any complex in a steady state. An error of 10 kJ/mol changes one eightfold at 300 °C. The shared entropies' error can be tenfold too, and isn't in the spread."}, "known_errors": ["Against measurements on small molecules, ωB97M-V missed three of our five marks. Its reaction enthalpies are off by 7 kJ/mol on average (8%) in 27 cases with no transition metal, which passed, and by 20 (24%) in 14 with one, which missed. Its 16 rates of abstraction are off threefold on average, which passed. Its 12 other rates are off twentyfold, and their changes between like cases by 106%, which missed. The worst are its only two of transition metals: Ti(NMe2)4 with NH3 is ten million times too slow, for no known reason, and Fe(CO)4 with H2, which changes spin, 20,000 times too fast. Its 20 activation energies are off by 7 kJ/mol (42%), which missed. In that order CCSD(T), which lacks that Ti case, is off by 6%, 16%, elevenfold, eightfold and 21%. Four more cases have no calculated rate. Nearly all the rates are of silanes and germanes, and none is of Mo, W, Ru, Rh or Ir, nor of an exchange between centres, a silylation, an addition to an oxo or a transfer of O.", "In 47 random cases with a rate, most of them small, a separate search from other random starts gave one over ten times higher in 1 (2%), by 300,000 times, and over ten times lower in 2.", "DFT refines only the potential's lowest saddle for a stage, unless that fails. "], "molecules": {"Co(CH2CHCH2)(CO)2": {"spin": "singlet", "charges_e": ["Co -0.01"], "dipole_D": 2.02, "symmetry_number": 1}, "HCl": {"spin": "singlet", "reacting_bonds": ["Cl–H 1.28 Å, order 0.99"], "charges_e": ["Cl -0.13"], "dipole_D": 1.26, "symmetry_number": 1}, "CoH(CH2CHCH2)Cl(CO)2": {"spin": "singlet", "reacting_bonds": ["Co–Cl 2.30 Å, order 0.81", "Co–H 1.45 Å, order 0.82"], "charges_e": ["Co +0.04"], "dipole_D": 4.88, "symmetry_number": 1}}, "the_parted_bond_in_the_product": "Cl–H 3.74 Å, order 0.03", "reaction_enthalpy_at_298_K_kJ_mol": {"ωB97M-V": -45.9, "PW6B95-D3(BJ)": -30.2, "PBE0-D3(BJ)": -30.2, "r²SCAN-D4": -42.0, "CCSD(T)": -43.4, "range": "15.7 kJ/mol, 41% of their mean size", "signs": "agree"}, "of_which_zero_point_kJ_mol": 12.0, "reaction_entropy_at_298_K_J_mol_K": -153.9, "ωB97M-V_reaction_free_energy_at_1_bar_kJ_mol": {"100 °C": 11.6, "200 °C": 27.1, "300 °C": 42.4, "400 °C": 57.7}, "paths": [{"whole_spin": "singlet", "tries": 208, "path": "The lowest found. A lower one may exist.", "stages": [{"saddle_between": "the reactants' complex and the product, by descents on the potential, whose saddle is like this one", "imaginary_mode_cm-1": "529i", "enthalpy_over_the_free_reactants_at_298_K_kJ_mol": {"ωB97M-V": 33.0, "PW6B95-D3(BJ)": 41.2, "PBE0-D3(BJ)": 33.2, "r²SCAN-D4": 12.8, "CCSD(T)": 17.6, "range": "28.4 kJ/mol, 103% of their mean size", "signs": "agree"}, "of_which_zero_point_kJ_mol": 2.0, "entropy_at_298_K_J_mol_K": -144.8, "parting": ["Cl–H 1.57 Å, order 0.43"], "forming": ["Co–Cl 2.32 Å, order 0.60", "Co–H 1.54 Å, order 0.45"], "charge_on_the_first_reactants_atoms_e": 0.1, "structure_Å": "Co 0.00 0.00 0.00; C -0.46 0.36 -1.95; H -0.13 1.38 -2.17; H -0.20 -0.37 -2.72; C -1.62 0.15 -1.16; H -2.22 -0.76 -1.26; C -1.79 1.03 -0.07; H -2.53 0.81 0.69; H -1.56 2.09 -0.20; C 1.36 -1.04 -0.51; O 2.22 -1.69 -0.88; C 0.89 1.51 0.61; O 1.43 2.43 1.00; Cl -0.59 -1.19 1.90; H -0.69 -1.34 0.34"}]}], "rates": {"°C": [100, 200, 300, 400], "log10_rate_constant_cm3_per_molecule_and_s": {"ωB97M-V": [-18.5, -17.4, -16.7, -16.1], "PW6B95-D3(BJ)": [-19.7, -18.3, -17.4, -16.7], "PBE0-D3(BJ)": [-18.6, -17.4, -16.7, -16.1], "r²SCAN-D4": [-15.7, -15.2, -14.8, -14.5], "CCSD(T)": [-16.4, -15.7, -15.2, -14.9], "range": [4.0, 3.1, 2.6, 2.2]}, "ωB97M-V_log10_chance_per_collision": [-9.1, -8.1, -7.4, -6.8], "ωB97M-V_limited_at_300_°C_by": "a saddle", "ωB97M-V_tunnelling_factor_at_the_highest_saddle": [1.2, 1.1, 1.1, 1.1]}, "doubts": ["A single product has to lose its energy in collisions, so at a reactor's low pressure the rate can be far lower, or the product may fall apart in another way.", "Some of these results are doubtful; see the notes after them."], "notes_on_the_results": {"doubts": ["CCSD(T) is unsure for Co(CH2CHCH2)(CO)2, whose T1 diagnostic is 0.052.", "CCSD(T) is unsure for CoH(CH2CHCH2)Cl(CO)2, whose T1 diagnostic is 0.050.", "In ωB97X-D3(BJ) CoH(CH2CHCH2)Cl(CO)2 has a triplet form at least 119 kJ/mol lower, in which a new C–H bond has formed and a ligand has left the Co, so it may not last.", "CCSD(T) is unsure for the singlet saddle, whose T1 diagnostic is 0.053.", "The product's values are for its lowest isomer, whose new ligands are 170° apart. The path may end in a higher isomer that has them side by side, and no way between the two was sought."]}, "run_times": ["search over shapes, conformers and spins, with the learned potential OrbMol-v2, 3 runs (2 to 15 atoms): 10 to 80 s each on 4 vCPUs (AMD EPYC, Intel Xeon).", "ωB97X-D3(BJ) relaxations and vibrations, and single points in four functionals, in PySCF, 2 runs (13 to 15 atoms): 1,079 to 2,874 s each on 8 vCPUs (AMD EPYC).", "ωB97X-D3(BJ) relaxations and vibrations, and single points in four functionals, in PySCF (2 atoms): 8 s on 4 vCPUs (AMD EPYC).", "search for a reaction's path, with the learned potential OrbMol-v2, 2 runs (15 atoms): 702 to 723 s each on 16 vCPUs (AMD EPYC).", "ωB97X-D3(BJ) saddle search and vibrations, and single points in four functionals, in PySCF (15 atoms): 953 s on 8 vCPUs (AMD EPYC).", "CCSD(T) in a triple-zeta basis, and MP2 in that and a quadruple-zeta one, in PySCF, 2 runs (15 atoms): 4,672 to 7,987 s each on 32 vCPUs (AMD EPYC, Intel Xeon).", "CCSD(T) in a triple-zeta basis, and MP2 in that and a quadruple-zeta one, in PySCF (13 atoms): 3,425 s on 16 vCPUs (AMD EPYC).", "CCSD(T) in a triple-zeta basis, and MP2 in that and a quadruple-zeta one, in PySCF (2 atoms): 4 s on 4 vCPUs (AMD EPYC)."]}